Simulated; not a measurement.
{"formula": "Ra2PuN3", "space_group": "Cmcm", "property": "orbital make-up of the electronic states", "method": {"name": "r²SCAN, with Löwdin's projections of the states", "program": "our DFT code", "known_error": "In our tests on 61 crystals, our DFT code and VASP agreed within 0.05 eV on a centre and 1 point on a share nine times in ten, but another choice of orbitals often changes a share by 10 to 60% of itself, and typically moves a centre by 0.1 eV, or by 0.3 for an early metal's d and 0.7 for a metal's p."}, "notes": ["Our DFT code projects the states on free atoms' orbitals, made orthogonal by Löwdin's method, and our own script averages over energy, so counts and shares are approximate.", "A shell's centre is the mean energy of the middle 80% of its filled states, over all its element's atoms, and its marks are the means around their 10% and 90% points. Its count includes its share of the bonds, so a formally empty shell has one too.", "What a shell has below the lowest energy that is counted, as in the 2s bands of N, O and F, is left out, so its count can be short.", "Energies are from the valence-band top, and states are counted down to −12 eV. A shell may have gaps between its marks, so its centre is a mean and needn't be a level. Weight in a distant band can pull a mark far out, and the centre too.", "In reality the 5f states of Pu are much changed by spin–orbit coupling and by correlation, which are left out, so their figures are only a rough guide.", "The shares of the highest filled and the lowest empty state are means over any states that are degenerate with them. Those within 0.3 eV can differ, since a flatter band nearby can outweigh that state.", "The rest of the states lies in shells that aren't named, such as most elements' outer s, or in no orbital, as between the atoms. Most metals' empty p shells aren't projected on, so their neighbours' counts and shares take in part of that weight.", "The empty d shell of Ra is projected on for the shares, and not for the counts.", "The d shells of Ra and Pu are wide enough to take in part of the neighbours' states, so their weight in the filled states can be too high.", "The remaining notes are on the crystal's structure and ground state.", "Nearly all the compounds of Ra from which the hull is built are copies of like elements' compounds, so a missing competing phase is likelier than usual.", "A partly filled 5f shell has several states in r²SCAN, and a calculation can end in one that is up to 0.1 eV per atom above the lowest, with another gap and another ranking of the magnetic orders.", "r²SCAN puts the filled 5f levels of plutonium too high and the empty ones too low, so the real gap may be much wider than r²SCAN's.", "With spin–orbit coupling a gap in r²SCAN is usually too narrow, so it needn't be nearer the real one than the gap without.", "r²SCAN can choose the wrong magnetic order, or give one to a crystal that really has none."], "caution": "The crystal's structure or ground state is in some doubt; see the notes after the results.", "structure": {"cell": {"a": 13.97, "b": 6.127, "c": 6.282}, "sites": [["Ra", "8g", 0.1504, 0.2252, 0.25], ["Pu", "4c", 0, 0.7518, 0.25], ["N", "4a", 0, 0, 0], ["N", "8g", 0.139, 0.7201, 0.25]], "relaxed_in": "r²SCAN", "starting_structure": "a guess, made by putting other elements into another crystal's structure, with its cell estimated from like compounds, by learned potentials and a fit to DFT's volumes"}, "values": {"filled_shells": {"Pu 6d": {"electrons_per_atom": 2.2, "centre_eV": -2.96, "lower_mark_eV": -7.1, "upper_mark_eV": -1.1}, "Pu 5f": {"electrons_per_atom": 5.2, "centre_eV": -1.59, "lower_mark_eV": -3.0, "upper_mark_eV": -0.4}, "N 2p": {"electrons_per_atom": 4.0, "centre_eV": -2.48, "lower_mark_eV": -3.5, "upper_mark_eV": -1.1}}, "shares_within_0.3_eV_of_the_valence_band_top_percent": {"N 2p": 41, "Pu 5f": 40, "Ra 6d": 8, "Pu 6d": 6, "the rest": 6}, "shares_within_0.3_eV_of_the_conduction_band_bottom_percent": {"Pu 5f": 52, "Ra 6d": 19, "Pu 6d": 10, "N 2p": 6, "the rest": 13}, "shares_of_the_highest_filled_state_percent": {"N 2p": 74, "Pu 5f": 13, "Ra 6d": 3, "the rest": 9}, "shares_of_the_lowest_empty_state_percent": {"Ra 6d": 36, "Pu 5f": 28, "Pu 6d": 10, "N 2p": 3, "the rest": 23}}, "ground_state": {"method": "r²SCAN", "program": "our DFT code", "energy_above_hull_meV_per_atom": 0, "magnetic_order": "antiferromagnetic"}, "notes_on_the_results": {"notes": ["The remaining notes are on the crystal's structure and ground state.", "The ground state's moments on plutonium are the spins alone, without the orbital moments that spin–orbit coupling brings. The real moments on plutonium, and their order, may be quite different, or they may vanish.", "The ground state's band edges weren't searched for again with spin–orbit coupling, so its gap with that may be too wide."]}, "run_times": {"this_property": ["Our DFT code, r²SCAN single point with density of states, 2 runs (24 atoms, 75 k-points, 324-point k-mesh for the density of states, spin-polarised): 2.1 to 2.2 min each on 16 vCPUs (Intel Xeon).", "Of these, the runs added for the analysis of the shells (methods run: r²SCAN) used 34 vCPU-minutes.", "Of these, the runs added for the analysis of the band edges (methods run: r²SCAN) used 36 vCPU-minutes.", "A calculation may also rest on runs that weren't added for it."]}}